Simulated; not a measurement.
{"formula": "SrHf2F10", "space_group": "C2/c", "property": "orbital make-up of the electronic states", "method": {"name": "r²SCAN, with Löwdin's projections of the states", "program": "our DFT code", "known_error": "In our tests on 61 crystals, our DFT code and VASP agreed within 0.05 eV on a centre and 1 point on a share nine times in ten, but another choice of orbitals often changes a share by 10 to 60% of itself, and typically moves a centre by 0.1 eV, or by 0.3 for an early metal's d and 0.7 for a metal's p."}, "notes": ["Our DFT code projects the states on free atoms' orbitals, made orthogonal by Löwdin's method, and our own script averages over energy, so counts and shares are approximate.", "A shell's centre is the mean energy of the middle 80% of its filled states, over all its element's atoms, and its marks are the means around their 10% and 90% points. Its count includes its share of the bonds, so a formally empty shell has one too.", "What a shell has below the lowest energy that is counted, as in the 2s bands of N, O and F, is left out, so its count can be short.", "Energies are from the valence-band top, and states are counted down to −12 eV. A shell may have gaps between its marks, so its centre is a mean and needn't be a level. Weight in a distant band can pull a mark far out, and the centre too.", "The shares of the highest filled and the lowest empty state are means over any states that are degenerate with them. Those within 0.3 eV can differ, since a flatter band nearby can outweigh that state.", "The rest of the states lies in shells that aren't named, such as most elements' outer s, or in no orbital, as between the atoms. Most metals' empty p shells aren't projected on, so their neighbours' counts and shares take in part of that weight.", "The empty d shell of Sr is projected on for the shares, and not for the counts.", "The d shell of Sr is wide enough to take in part of the neighbours' states, so its weight in the filled states can be too high.", "These states are calculated without spin–orbit coupling, which would split Hf 5d.", "The remaining notes are on the crystal's structure and ground state.", "The gap of a halide in r²SCAN is typically 25 to 35% too narrow, by our tests."], "values": {"filled_shells": {"Hf 5d": {"electrons_per_atom": 1.4, "centre_eV": -2.84, "lower_mark_eV": -3.9, "upper_mark_eV": -1.5}, "F 2p": {"electrons_per_atom": 5.6, "centre_eV": -1.67, "lower_mark_eV": -3.5, "upper_mark_eV": -0.4}}, "shares_within_0.3_eV_of_the_valence_band_top_percent": {"F 2p": 98, "Sr 4d": 1, "the rest": 1}, "shares_within_0.3_eV_of_the_conduction_band_bottom_percent": {"Hf 5d": 86, "F 2p": 10, "Sr 4d": 1, "the rest": 3}, "shares_of_the_highest_filled_state_percent": {"F 2p": 99, "the rest": 1}, "shares_of_the_lowest_empty_state_percent": {"Hf 5d": 87, "F 2p": 8, "Sr 4d": 3, "the rest": 2}}, "structure": {"cell": {"a": 5.783, "b": 15.683, "c": 8.727, "beta": 106.35}, "sites": [["Sr", "4e", 0, 0.0703, 0.25], ["Hf", "8f", 0.1865, 0.3477, 0.0864], ["F", "4e", 0, 0.3111, 0.25], ["F", "4e", 0, 0.8024, 0.25], ["F", "8f", 0.1315, 0.3634, 0.5692], ["F", "8f", 0.1352, 0.2116, 0.0696], ["F", "8f", 0.1893, 0.06, 1.0263], ["F", "8f", 0.2424, 0.4434, 0.2397]], "relaxed_in": "r²SCAN", "starting_structure": "a guess, made by putting other elements into a known structure and scaling its cell"}, "ground_state": {"method": "r²SCAN", "program": "our DFT code", "energy_above_hull_meV_per_atom": 24, "magnetic_order": "none"}, "run_times": {"this_property": ["Our DFT code, r²SCAN single point with density of states, 2 runs (26 atoms, 75 k-points, 847-point k-mesh for the density of states): 77 to 84 s each on 16 vCPUs (AMD EPYC).", "Of these, the runs added for the analysis of the shells (methods run: r²SCAN) used 21 vCPU-minutes.", "Of these, the runs added for the analysis of the band edges (methods run: r²SCAN) used 22 vCPU-minutes.", "A calculation may also rest on runs that weren't added for it."]}}